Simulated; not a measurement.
{"reaction": "Al(CH3CH(CH3)O)(CH3)2 + HBr → Al(CH3CH(CH3)O)(CH3)Br + CH4", "what": "Protolysis in the gas: the Br of HBr takes the place of CH3 on Al, and that leaves with its H.", "abbreviations": {"CH3CH(CH3)O": "isopropoxide"}, "about": "One reaction of two uncharged molecules in the gas. The first is a precursor for atomic layer or chemical vapour deposition, a fragment of one or the product of its earlier exchanges, and the other a co-reactant, etchant, by-product or radical that it may meet. Such reactions run where doses overlap, and are only analogues of those on a surface. The reaction was listed by rule, so the same pair may react faster in another way, and its molecules may never have been made. Each is taken as a monomer, though some, such as BH3 and many of Al's, dimerise. Formulas show which atoms are joined, and no multiple bonds.", "method": {"program": "PySCF 2.15.1, in Gaussian basis sets with density fitting. Elements beyond Kr have scalar-relativistic core potentials, and lighter ones no relativity.", "search": "The learned potential OrbMol-v2 searched each molecule's shapes, conformers and spins. It sought the path from random guesses with the bonds half made, and by drawing the free molecules together, and followed each saddle down on both sides. Isomers of one complex are taken to interconvert freely.", "structures": "The lowest few forms of each molecule and the lowest path's saddles were relaxed in ωB97X-D3(BJ), in def2-TZVP with def2-SVP on C and H. So were that path's intermediates, and the reactants' complex and the deepest one where the potential binds them by over 34 kJ/mol, in one whole spin. That functional also gave the harmonic vibrations (by finite differences), the dipoles, the Mayer bond orders and the Hirshfeld charges, whose free atoms are spherical, spin-restricted Hartree–Fock ones.", "energies": "Single points on those structures in def2-TZVPD, with no counterpoise correction. ωB97M-V is the main method, and each molecule has the spin that is lowest in it. Open shells are unrestricted, and so is a singlet saddle, pair's complex or molecule with a partly filled d shell, where ωB97X-D3(BJ) finds that lower. Those states were tested for stability only in that functional, from which the others start. The d⁰ molecules of Cr, Ru and Os were tested too, unless a doubt says otherwise, but are taken as open shells only where all four functionals prefer that by 8 kJ/mol or more, since exact exchange favours it. Other singlet molecules are restricted and untested. r²SCAN has no exact exchange, and usually puts barriers too low. Spin–orbit coupling is left out, but for the levels of free O, OH and halogen atoms, which are from separate first-order PBE0 runs in our DFT code.", "CCSD(T)": "On restricted Hartree–Fock orbitals with a frozen core, in def2-TZVPP, plus MP2's change on going to def2-QZVPP. It isn't extrapolated to a complete basis. Transition metals' outer s and p shells, and the d shells of Ga to Br and In to I, are correlated in these valence bases with no counterpoise correction, which overbinds their saddles and complexes (by up to 26 kJ/mol, or 39%, in a few tests in MP2).", "thermal_terms": "Ideal gases at 1 bar, of rigid rotors with unscaled harmonic vibrations, each in one conformer. The entropy of modes under about 100 cm⁻¹ is damped by Grimme's formula. All the methods share these terms.", "rates": "Transition-state theory from the free reactants over each saddle, with Eckart's tunnelling. That is in series with their meeting, as hard spheres 5 Å across, and with the products' parting, by detailed balance with such a meeting (or for a single product, with its falling apart at kT/h). They're forward rates, in the limit of high pressure, with any complex in a steady state. An error of 10 kJ/mol changes one eightfold at 300 °C. The shared entropies' error can be tenfold too, and isn't in the spread."}, "known_errors": ["Against measurements on small molecules, ωB97M-V missed three of our five marks. Its reaction enthalpies are off by 7 kJ/mol on average (8%) in 27 cases with no transition metal, which passed, and by 20 (24%) in 14 with one, which missed. Its 16 rates of abstraction are off threefold on average, which passed. Its 12 other rates are off twentyfold, and their changes between like cases by 106%, which missed. The worst are its only two of transition metals: Ti(NMe2)4 with NH3 is ten million times too slow, for no known reason, and Fe(CO)4 with H2, which changes spin, 20,000 times too fast. Its 20 activation energies are off by 7 kJ/mol (42%), which missed. In that order CCSD(T), which lacks that Ti case, is off by 6%, 16%, elevenfold, eightfold and 21%. Four more cases have no calculated rate. Nearly all the rates are of silanes and germanes, and none is of Mo, W, Ru, Rh or Ir, nor of an exchange between centres, a silylation, an addition to an oxo or a transfer of O.", "In 47 random cases with a rate, most of them small, a separate search from other random starts gave one over ten times higher in 1 (2%), by 300,000 times, and over ten times lower in 2.", "DFT refines only the potential's lowest saddle for a stage, unless that fails. "], "molecules": {"Al(CH3CH(CH3)O)(CH3)2": {"spin": "singlet", "reacting_bonds": ["Al–C 1.95 Å, order 1.08"], "charges_e": ["Al +0.61"], "dipole_D": 0.99, "symmetry_number": 1}, "HBr": {"spin": "singlet", "reacting_bonds": ["H–Br 1.42 Å, order 0.99"], "dipole_D": 0.95, "symmetry_number": 1}, "Al(CH3CH(CH3)O)(CH3)Br": {"spin": "singlet", "reacting_bonds": ["Al–Br 2.26 Å, order 1.13"], "charges_e": ["Al +0.58"], "dipole_D": 1.18, "symmetry_number": 1}, "CH4": {"spin": "singlet", "reacting_bonds": ["H–C 1.10 Å, order 1.00"], "dipole_D": 0.0, "symmetry_number": 12}}, "reaction_enthalpy_at_298_K_kJ_mol": {"ωB97M-V": -166.7, "PW6B95-D3(BJ)": -171.6, "PBE0-D3(BJ)": -168.1, "r²SCAN-D4": -171.1, "CCSD(T)": -169.2, "range": "4.9 kJ/mol, 3% of their mean size", "signs": "agree"}, "of_which_zero_point_kJ_mol": 12.6, "reaction_entropy_at_298_K_J_mol_K": -21.5, "ωB97M-V_reaction_free_energy_at_1_bar_kJ_mol": {"100 °C": -158.8, "200 °C": -156.6, "300 °C": -154.2, "400 °C": -151.7}, "paths": [{"whole_spin": "singlet", "tries": 208, "path": "The lowest found. A lower one may exist.", "stages": [{"saddle_between": "the reactants' complex and the products' complex, by descents on the potential, whose saddle is like this one", "imaginary_mode_cm-1": "589i", "enthalpy_over_the_free_reactants_at_298_K_kJ_mol": {"ωB97M-V": 8.7, "PW6B95-D3(BJ)": 2.3, "PBE0-D3(BJ)": -7.8, "r²SCAN-D4": -12.3, "CCSD(T)": 10.1, "range": "22.4 kJ/mol, 272% of their mean size", "signs": "differ"}, "of_which_zero_point_kJ_mol": 1.5, "entropy_at_298_K_J_mol_K": -154.2, "parting": ["Al–C 2.03 Å, order 0.86", "H–Br 1.55 Å, order 0.66"], "forming": ["Al–Br 2.68 Å, order 0.39", "H–C 1.69 Å, order 0.19"], "charge_on_the_first_reactants_atoms_e": -0.05, "structure_Å": "Al 0.00 0.00 0.00; C -1.24 -0.16 1.48; H -1.39 -1.22 1.76; H -2.23 0.26 1.21; H -0.87 0.37 2.37; C 1.97 -0.27 0.40; H 1.88 -1.37 0.34; H 2.77 -0.02 -0.32; H 2.32 -0.04 1.42; C -0.55 0.54 -3.80; H 0.00 0.70 -4.74; H -0.83 1.52 -3.39; H -1.47 -0.02 -4.02; C 0.30 -0.23 -2.79; H 1.21 0.37 -2.59; C 0.73 -1.60 -3.31; H 1.31 -1.50 -4.24; H -0.16 -2.22 -3.51; H 1.35 -2.12 -2.57; O -0.44 -0.39 -1.59; Br 0.64 2.60 -0.17; H 1.47 1.32 0.09"}]}], "rates": {"°C": [100, 200, 300, 400], "log10_rate_constant_cm3_per_molecule_and_s": {"ωB97M-V": [-15.6, -15.2, -14.9, -14.7], "PW6B95-D3(BJ)": [-14.7, -14.5, -14.3, -14.2], "PBE0-D3(BJ)": [-13.4, -13.4, -13.5, -13.4], "r²SCAN-D4": [-12.8, -12.9, -13.0, -13.1], "CCSD(T)": [-15.8, -15.4, -15.0, -14.8], "range": [3.0, 2.5, 2.0, 1.7]}, "ωB97M-V_log10_chance_per_collision": [-6.1, -5.8, -5.5, -5.3], "ωB97M-V_limited_at_300_°C_by": "a saddle", "ωB97M-V_tunnelling_factor_at_the_highest_saddle": [1.2, 1.1, 1.1, 1.1]}, "run_times": ["search over shapes, conformers and spins, with the learned potential OrbMol-v2, 4 runs (2 to 20 atoms): 9 to 70 s each on 4 vCPUs (AMD EPYC, Intel Xeon).", "ωB97X-D3(BJ) relaxations and vibrations, and single points in four functionals, in PySCF, 2 runs (17 to 20 atoms): 726 to 1,122 s each on 8 vCPUs (AMD EPYC).", "ωB97X-D3(BJ) relaxations and vibrations, and single points in four functionals, in PySCF, 2 runs (2 to 5 atoms): 10 to 15 s each on 4 vCPUs (AMD EPYC).", "search for a reaction's path, with the learned potential OrbMol-v2, 2 runs (22 atoms): 819 to 932 s each on 16 vCPUs (AMD EPYC).", "ωB97X-D3(BJ) saddle search and vibrations, and single points in four functionals, in PySCF (22 atoms): 1,491 s on 8 vCPUs (AMD EPYC).", "CCSD(T) in a triple-zeta basis, and MP2 in that and a quadruple-zeta one, in PySCF, 2 runs (17 to 22 atoms): 1,557 to 10,602 s each on 32 vCPUs (AMD EPYC, Intel Xeon).", "CCSD(T) in a triple-zeta basis, and MP2 in that and a quadruple-zeta one, in PySCF (20 atoms): 2,099 s on 16 vCPUs (Intel Xeon).", "CCSD(T) in a triple-zeta basis, and MP2 in that and a quadruple-zeta one, in PySCF, 2 runs (2 to 5 atoms): 6 to 7 s each on 4 vCPUs (AMD EPYC)."]}